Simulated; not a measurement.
{"material": "F-43m InAs(110) on Pnma LaYO₃(001)", "family": "junctions of semiconductors and insulators", "design": {"substrate": "LaYO3", "film": "InAs", "fit": 1}, "method": "One abrupt interface between two stoichiometric slabs in vacuum, at 0 K, with the film strained to the substrate. Indices are on the axes of each space group's standard setting. Each crystal was relaxed beforehand in r²SCAN+rVV10 in VASP. The learned potential PET-MAD ranked its faces and endings, and with D3 chose the arrangement, and but for magnetic metals and some other magnets set the film's thinning and inner displacements and each slab's far face, which DFT holds as they are. r²SCAN+rVV10 in our DFT code (PAW, 480 eV, dipole correction) relaxed up to 6 Å on each side of the interface, and the same atoms of each slab alone, for up to three pairs of endings. The values are those of the pair with the highest work of separation less the cost of its two cuts, which is the potential's less what the bare slabs gain in DFT. That pair's bare substrate is then looked up in a table, made once beforehand, of the slabs that this library's calculations relaxed for the same cut of that face. The lowest in the same cell and on the same k-mesh is taken, unless one on another mesh, or in a smaller cell that tiles this one, is clearly lower. Any with more paired anions is passed over. The table's slab is run as it stands, in this cell and on this k-mesh, and here it's 0.09 J/m² lower than the search's own. So the work of separation, the substrate's bare levels and the dipole are that slab's. The bare film is the search's own, and may not be its lowest. The field that carries the joined cell's band edges to the interface is still fitted with the search's own slab. Band edges are those of the unstrained bulk crystals in HSE06, plus any spin–orbit shift, lined up by the atoms' potentials in each slab's middle, and followed to the interface along any field there. The spin–orbit shifts of InAs are HSE06's own, on that build. They're how far the whole zone's edges move, against the mean potential, when the coupling is turned on. The spin–orbit shifts of LaYO₃ are from r²SCAN in VASP.", "check_against_measurements": {"summary": "The valence offsets were compared with published measurements on 103 pairs, whatever face was measured, and the conduction offsets on 40, many of them derived from measured gaps. They were 0.91 and 0.93 eV off (root mean square). Half of the valence offsets were within 0.38 eV, but 19 missed by over 1 eV, and the worst by 3.9 eV. Sorted afterwards, those with a face that is said to be made neutral by a partly filled plane, or with a warning of a field, did no better than predicting no change, and those with a gap of over 6 eV were about 1.2 eV off. The work and the dipole are unchecked. About a fifth of the library was added after this comparison: most of its magnets, ordered alloys and semimetals, every crystal of over 24 atoms, and those with Pr, Nd or a noble gas.", "properties": {"valence offset": {"bar": "missed, with a mean error in a change of 0.92 eV, against a bar of 0.35 and 1.76 for predicting no change", "least_change_taken_as_resolved": "0.95 eV"}, "conduction offset": {"bar": "missed, with a mean error in a change of 0.70 eV, against a bar of 0.35 and 1.42 for predicting no change", "least_change_taken_as_resolved": "0.95 eV"}}}, "known_limit": "Our DFT code often warns that a k-mesh, which is shifted off Γ, lacks the crystal's symmetry. For 107 bulk crystals with that warning, the HSE06 gaps were within 0.1 eV of VASP's. Its effect on the slabs is untested.", "warnings": ["Nothing tests how far the two crystals would react in time, or whether this interface could be grown. Other faces, endings or oxygen contents can give very different values."], "caution": "Some of these results are doubtful; see the notes after them.", "substrate": {"formula": "LaYO3", "space_group": "Pnma", "lattice_lengths_A": [6.075, 8.487, 5.868], "face": "(001)", "cells_in_the_ending": 1, "outer_planes_before_relaxing": "O₂, O at 0.4 Å, La₂Y₂ at 1.1 Å, O at 1.9 Å", "on_the_relaxed_bare_face": "each element's outermost atom lies at a depth of 0.0 Å for O, 0.5 Å for La and 0.8 Å for Y", "hse06_gap_eV": 6.29, "r2scan_rvv10_gap_without_spin_orbit_coupling_eV": 4.99, "spin_orbit_coupling_included": true, "bare_ionisation_energy_eV": 6.18, "bare_electron_affinity_eV": -0.12}, "film": {"formula": "InAs", "space_group": "F-43m", "lattice_lengths_A": [6.088, 6.088, 6.088], "face": "(110)", "cells_in_the_ending": 1, "outer_planes_before_relaxing": "InAs, InAs at 2.2 Å", "on_the_relaxed_bare_face": "each element's outermost atom lies at a depth of 0.0 Å for As and 0.7 Å for In", "note": "The lattice lengths are the unstrained crystal's, and the bare levels the strained film's.", "hse06_gap_eV": 0.27, "r2scan_rvv10_gap_without_spin_orbit_coupling_eV": 0.12, "spin_orbit_coupling_included": true, "bare_ionisation_energy_eV": 5.1, "bare_electron_affinity_eV": 4.83}, "fit": "2 cells of InAs(110) on 1 of LaYO₃(001), with [001] along [100], in 51.6 Å² and 114 atoms; the film is strained by −0.2% and −1.4% in the plane and +0.6% along its normal", "values": {"valence_offset_eV": 2.14, "conduction_offset_eV": -3.88, "work_of_separation_J_per_m2": 1.23, "shortest_distance_across_A": 2.16, "interface_dipole_eV": 1.06, "alignment": "straddling (type I), with the lower conduction edge in InAs and the higher valence edge in InAs"}, "standard_errors": {}, "definitions": {"valence_offset_eV": "The film's valence edge less the substrate's.", "conduction_offset_eV": "The film's conduction edge less the substrate's.", "work_of_separation_J_per_m2": "The energy to part the interface into two relaxed slabs, with the film still strained.", "shortest_distance_across_A": "The shortest distance between an atom of the substrate and one of the film.", "interface_dipole_eV": "How far joining raises the film's levels against the substrate's, from where a common vacuum level puts them."}, "search": ["the learned potential PET-MAD, with D3's dispersion, relaxed 32 placings, and has a work of separation of 1.39 J/m² for this one, against its own bare slabs", "LaYO₃ ends, before relaxing and in one cell of its face, in O₂, O at 0.4 Å, La₂Y₂ at 1.1 Å, O at 1.9 Å", "InAs ends, before relaxing and in one cell of its face, in InAs, InAs at 2.2 Å"], "other_endings": [], "bonding": "shortest distance across 2.16 Å (In–O, the film's atom first); contacts within 1.17 times their covalent radii and 0.7 Å of both atoms' shortest: In–O 3.9 per nm² at 2.16 Å, As–La 3.9 per nm² at 3.33–3.41 Å, As–Y 7.8 per nm² at 3.50–3.61 Å", "structure": {"cell_A": [[6.075, 0.0, 0.0], [0.0, 8.487, 0.0], [0.0, 0.0, 56.0]], "symbols": "O O O La Y Y La O O O O O O La Y Y La O O O O O O La Y Y La O O O O O O La Y Y La O O O O O O La Y Y La O O O O O O La Y Y La O O O O O O La Y Y La O O O In As In As In As In As In As In As In As In As In As In As In As In As In As In As In As In As In As In As In As In As In As In As", "substrate_atoms": 70, "positions_from_the_learned_potential_A": [[2.26, 4.06, 6.51], [2.26, 0.18, 6.51], [0.55, 6.37, 6.92], [3.26, 2.12, 7.21], [0.22, 8.47, 7.37], [0.23, 4.27, 7.37], [2.94, 6.37, 7.03], [5.65, 2.12, 7.51], [4.31, 4.89, 8.41], [4.3, 7.84, 8.4], [1.01, 4.53, 9.33], [1.01, 8.21, 9.33], [2.72, 2.12, 9.45], [5.75, 6.36, 10.09], [3.07, 8.47, 10.18], [3.07, 4.26, 10.18], [0.36, 2.12, 10.36], [3.39, 6.37, 10.97], [4.9, 3.66, 11.34], [4.9, 0.59, 11.34], [1.86, 3.66, 12.02], [1.86, 0.59, 12.02], [0.36, 6.37, 12.39], [3.34, 2.12, 13.06], [0.0, 0.0, 13.15], [0.0, 4.24, 13.15], [2.74, 6.37, 13.24], [5.71, 2.12, 13.91], [4.22, 4.83, 14.28], [4.22, 7.9, 14.28], [1.18, 4.83, 14.96], [1.18, 7.9, 14.96], [2.67, 2.12, 15.32], [5.77, 6.37, 15.99], [3.04, 0.0, 16.08], [3.04, 4.24, 16.08], [0.3, 2.12, 16.18], [3.4, 6.37, 16.85], [4.9, 3.66, 17.21], [4.9, 0.59, 17.21], [1.86, 3.66, 17.89], [1.86, 0.59, 17.89], [0.36, 6.37, 18.25], [3.34, 2.12, 18.92], [0.0, 0.0, 19.02], [0.0, 4.24, 19.02], [2.74, 6.37, 19.11], [5.71, 2.12, 19.78], [4.22, 4.83, 20.14], [4.22, 7.9, 20.14], [1.31, 4.86, 20.75], [1.31, 7.87, 20.74], [2.7, 2.12, 21.28], [5.8, 6.36, 21.8], [3.06, 8.48, 21.98], [3.06, 4.25, 21.98], [0.27, 2.13, 22.05], [3.35, 6.37, 22.81], [5.21, 4.11, 22.7], [5.22, 0.14, 22.7], [1.95, 3.69, 23.95], [1.96, 0.53, 23.97], [0.43, 6.37, 24.19], [3.13, 2.13, 25.28], [5.99, 0.01, 24.7], [5.98, 4.23, 24.71], [2.8, 6.38, 24.99], [5.28, 2.12, 24.53], [4.06, 4.5, 25.89], [4.06, 8.24, 25.9], [5.36, 0.02, 48.75], [0.59, 2.14, 49.49], [1.87, 2.14, 47.17], [3.41, 0.02, 47.04], [4.94, 0.01, 44.88], [0.42, 2.13, 44.94], [1.88, 2.13, 42.75], [3.42, 0.01, 42.75], [4.92, 4.25, 40.59], [0.38, 2.13, 40.59], [1.88, 2.13, 38.42], [3.42, 4.25, 38.42], [4.92, 0.01, 36.26], [0.38, 2.13, 36.26], [1.88, 2.13, 34.09], [3.42, 0.01, 34.09], [4.94, 0.03, 31.97], [0.41, 2.13, 31.9], [1.8, 2.13, 29.67], [3.39, 0.03, 29.82], [5.03, 8.4, 27.84], [0.46, 2.13, 27.39], [5.36, 4.26, 48.75], [0.59, 6.38, 49.49], [1.87, 6.38, 47.17], [3.41, 4.26, 47.04], [4.94, 4.26, 44.88], [0.42, 6.38, 44.94], [1.88, 6.37, 42.75], [3.42, 4.25, 42.75], [4.92, 0.01, 40.59], [0.38, 6.37, 40.59], [1.88, 6.37, 38.42], [3.42, 0.01, 38.42], [4.92, 4.25, 36.26], [0.38, 6.37, 36.26], [1.88, 6.37, 34.09], [3.42, 4.25, 34.09], [4.94, 4.24, 31.97], [0.37, 6.37, 31.93], [1.88, 6.38, 29.79], [3.39, 4.23, 29.83], [5.02, 4.36, 27.83], [0.63, 6.38, 27.49]], "relaxed_positions_A": [[2.26, 4.06, 6.51], [2.26, 0.18, 6.51], [0.55, 6.37, 6.92], [3.26, 2.12, 7.21], [0.22, 8.47, 7.37], [0.23, 4.27, 7.37], [2.94, 6.37, 7.03], [5.65, 2.12, 7.51], [4.31, 4.89, 8.41], [4.3, 7.84, 8.4], [1.01, 4.53, 9.33], [1.01, 8.21, 9.33], [2.72, 2.12, 9.45], [5.75, 6.36, 10.09], [3.07, 8.47, 10.18], [3.07, 4.26, 10.18], [0.36, 2.12, 10.36], [3.39, 6.37, 10.97], [4.9, 3.66, 11.34], [4.9, 0.59, 11.34], [1.86, 3.66, 12.02], [1.86, 0.59, 12.02], [0.36, 6.37, 12.39], [3.34, 2.12, 13.06], [0.0, 0.0, 13.15], [0.0, 4.24, 13.15], [2.74, 6.37, 13.24], [5.71, 2.12, 13.91], [4.22, 4.83, 14.28], [4.22, 7.9, 14.28], [1.18, 4.83, 14.96], [1.18, 7.9, 14.96], [2.67, 2.12, 15.32], [5.77, 6.37, 15.99], [3.04, 0.0, 16.08], [3.04, 4.24, 16.08], [0.3, 2.12, 16.18], [3.4, 6.37, 16.85], [4.9, 3.66, 17.21], [4.9, 0.59, 17.21], [1.86, 3.66, 17.89], [1.86, 0.59, 17.89], [0.36, 6.37, 18.25], [3.34, 2.12, 18.92], [0.0, 0.0, 19.02], [0.0, 4.24, 19.02], [2.74, 6.37, 19.11], [5.71, 2.12, 19.78], [4.22, 4.83, 20.14], [4.22, 7.9, 20.14], [1.3, 4.84, 20.75], [1.3, 7.89, 20.75], [2.71, 2.12, 21.3], [5.79, 6.37, 21.79], [3.06, 8.49, 21.98], [3.06, 4.25, 21.98], [0.27, 2.12, 22.04], [3.35, 6.37, 22.81], [5.21, 4.1, 22.71], [5.21, 0.15, 22.71], [1.96, 3.72, 23.96], [1.96, 0.52, 23.97], [0.41, 6.37, 24.19], [3.12, 2.12, 25.28], [5.97, 0.01, 24.7], [5.97, 4.24, 24.7], [2.8, 6.37, 24.98], [5.28, 2.12, 24.56], [4.06, 4.5, 25.93], [4.06, 8.24, 25.94], [5.38, 0.02, 48.79], [0.61, 2.14, 49.54], [1.89, 2.14, 47.21], [3.43, 0.02, 47.08], [4.96, 0.01, 44.92], [0.43, 2.14, 44.98], [1.9, 2.13, 42.79], [3.43, 0.01, 42.79], [4.93, 4.25, 40.63], [0.4, 2.13, 40.63], [1.9, 2.13, 38.46], [3.43, 4.25, 38.46], [4.93, 0.01, 36.3], [0.4, 2.13, 36.3], [1.9, 2.13, 34.14], [3.43, 0.01, 34.14], [4.95, 0.02, 31.99], [0.43, 2.13, 31.95], [1.81, 2.13, 29.7], [3.41, 0.03, 29.86], [5.04, 8.4, 27.85], [0.48, 2.13, 27.44], [5.38, 4.26, 48.79], [0.61, 6.38, 49.54], [1.89, 6.38, 47.21], [3.43, 4.26, 47.08], [4.96, 4.26, 44.92], [0.43, 6.38, 44.98], [1.9, 6.37, 42.79], [3.43, 4.25, 42.79], [4.93, 0.01, 40.63], [0.4, 6.37, 40.63], [1.9, 6.37, 38.46], [3.43, 0.01, 38.46], [4.93, 4.25, 36.3], [0.4, 6.37, 36.3], [1.9, 6.37, 34.14], [3.43, 4.25, 34.14], [4.95, 4.24, 31.99], [0.4, 6.37, 31.97], [1.89, 6.37, 29.8], [3.41, 4.23, 29.86], [5.04, 4.35, 27.85], [0.63, 6.37, 27.52]], "largest_force_eV_per_A": 0.008}, "notes_on_the_results": {"warnings": ["The method joins the film to the table's slab again only where under 0.5 J/m² of work is left, so this joined cell is the search's own, and may not be the lowest. A lower one would have a higher work, and could have another line-up and dipole.", "The comparison with measurements had each search's own bare slabs and joined cell, so it doesn't test a work that is found this way.", "The comparison with measurements had no search of the whole zone, and took every spin–orbit shift from r²SCAN, so it doesn't test how the edges of LaYO₃ and InAs are found here."]}, "run_times": ["structure search with the learned potential PET-MAD and D3 (114 atoms): 238 s on 16 vCPUs (Intel Xeon).", "r²SCAN+rVV10 potentials and edges of a bulk crystal in our DFT code, 2 runs (2 to 20 atoms): 4 to 8 s each on 16 vCPUs (AMD EPYC).", "HSE06 band edges of a bulk crystal in our DFT code (20 atoms): 29 s on 60 vCPUs (AMD EPYC).", "HSE06 band edges of a bulk crystal in our DFT code (2 atoms): 6 s on 16 vCPUs (AMD EPYC).", "r²SCAN+rVV10 relaxation of a slab in our DFT code, 3 runs (44 to 114 atoms): 38 to 432 s each on 16 vCPUs (AMD EPYC).", "r²SCAN+rVV10 single point of a slab in our DFT code, 3 runs (44 to 114 atoms): 36 to 165 s each on 16 vCPUs (AMD EPYC).", "r²SCAN+rVV10 single point of the table's slab in our DFT code (70 atoms): 47 s on 16 vCPUs (AMD EPYC).", "HSE06 band edges of LaYO₃, at listed points and over the zone, in our DFT code (20 atoms): 23 s on 16 vCPUs (AMD EPYC).", "HSE06 band edges of InAs, at listed points and over the zone, in our DFT code (2 atoms): 9 s on 16 vCPUs (AMD EPYC).", "HSE06 band edges of InAs over the zone, without and with spin–orbit coupling, each started from r²SCAN, in our DFT code (2 atoms): 99 s on 16 vCPUs (Intel Xeon)."]}